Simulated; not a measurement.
{"material": "Fd-3m LaNi₂(110) on P2₁/c As₂S₃(010)", "family": "metals on semiconductors and insulators", "design": {"substrate": "As2S3", "film": "LaNi2", "fit": 1}, "method": "Our DFT code. r²SCAN+rVV10 with PAW at 480 eV and a dipole correction, on two stoichiometric slabs that meet at one interface, in vacuum. A metal's slab is about 12 Å thick, and another's about 18 to 22 Å, or less in the densest crystals. The learned potential PET-MAD, with D3, thins the strained film, relaxes each slab's far face, and searches the placings of a few stored endings. It moves a magnetic metal, and some other magnets, only as a whole, and those thin as a usual metal does. For up to three pairs of endings, DFT then relaxes up to 6 Å on each side of the interface, with the rest of the film rigid, and the same atoms of each slab alone. The values are those of the pair with the highest work of separation less the cost of its two cuts, which is the potential's less what the bare slabs gain in DFT. Band edges are the unstrained bulk crystals' in HSE06, plus spin–orbit shifts from r²SCAN in VASP where an element is as heavy as Cu (in a magnet, only with Se, Br, Te or I). They are lined up by the atoms' potentials in each slab's middle, and followed to the interface along any field there. Where a metal's carriers enter r²SCAN's own bands, they are read just behind the relaxed atoms. The crystals were relaxed once beforehand in VASP's r²SCAN+rVV10, and PET-MAD ranked their faces.", "check_against_measurements": {"summary": "The barriers were compared with published measurements on 249 pairs, whatever face was measured and with a pair's two barriers related by its measured gap, and were 0.45 eV off for electrons and 0.53 for holes (root mean square), with the largest misses on wide gaps. Their differences between two substrates under one metal beat predicting none, though for electrons only narrowly without the gaps of over 5 eV, but those between two metals on one substrate didn't: they were 0.44 eV off against 0.38, though 70% of those measured at 0.2 eV or more had the right sign. The works were compared with those of 62 pairs, mostly from liquid drops on ceramics or glass and then raised by 28% (the median by which the solid metals' calculated surface energies exceed their liquids' measured surface tensions), and were 0.76 J/m² too high on average, most of all on nitrides, SiC and diamond, and their differences were worse than predicting none (1.04 against 0.54 J/m²). The dipole is unchecked. Where two metals' barriers were calculated to differ by 0.65 eV or more, the measured difference was typically a third of that, so a ranking of metals is the calculation's, and may not hold in real contacts. The 25 electron barriers that were calculated at 0.6 eV or less, with 1.5 eV or more for holes, were 0.5 eV too low on average. About a fifth of the library was added after this comparison: most of its magnets, ordered alloys and semimetals, every crystal of over 24 atoms, and those with Pr, Nd or a noble gas. Eleven electron barriers with those metals, seven of them Cr's, were then 0.77 eV off, or 0.43 without Cr on BN, which was 2.2 eV too low. Three more were stopped unfinished.", "properties": {"electron barrier": {"bar": "missed, with an error in a change of substrate of 0.63 eV, against a bar of 0.40 and 1.31 for predicting no change", "least_change_taken_as_resolved": "0.65 eV"}, "hole barrier": {"bar": "missed, with an error in a change of substrate of 0.80 eV, against a bar of 0.40 and 1.71 for predicting no change", "least_change_taken_as_resolved": "0.8 eV"}}, "failed": {"a barrier's change between two metals on one substrate": "an error of 0.44 eV, against a bar of 0.40 and 0.38 for predicting no change", "work of separation": "an error in a change of 1.04 J/m², against a bar of 0.45 and 0.54 for predicting no change"}}, "known_limit": "Against measurements of liquid metals on crystals with a gap, this method's works of separation did worse than predicting no change. They are those of ideal, clean faces, and can be many times the measured ones, above all on diamond, SiC and nitrides.", "no_result": "In the learned potential PET-MAD the two crystals' atoms mix at once, so the search found no abrupt interface.", "run_times": ["r²SCAN+rVV10 potentials and edges of a bulk crystal in our DFT code (20 atoms): 8 s on 16 vCPUs (AMD EPYC).", "HSE06 band edges of a bulk crystal in our DFT code (20 atoms): 20 s on 16 vCPUs (AMD EPYC)."]}